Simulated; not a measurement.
{"property": "local vibrational modes of a defect", "host": "β-Ga₂O₃", "formula": "Ga2O3", "defect": "C on a site of O paired with Zn on a site of Ga", "symbol": "C_O–Zn_Ga", "charge": "+3", "space_group_of_the_host": "C2/m", "series": ["Local modes of C on a site of O paired with another defect, in β-Ga₂O₃", "Local modes of C_O–Zn_Ga in β-Ga₂O₃, by charge", "Local modes of C_O–Zn_Ga(+3) across hosts"], "method": "Every value is calculated by DFT, and not measured, in the plane-wave PAW program VASP 6.6.1, and is in the meta-GGA r²SCAN unless it's under another method's name. The cell has 80 sites, on the lattice of r²SCAN in our DFT code, with one mean-value k-point, a cutoff of 500 eV and the PAW files C_GW_new, Ga_d_GW, O_GW_new and Zn_GW. Its charge has a uniform background, and its forces no correction for that. Each run began with a rough one in PBEsol, from neutral atoms, whose mismatch in charge can set off a BRMIX warning there. The form and spin that it starts from were the lowest at this charge in HSE06, in a search of many sites, shapes and spins in our DFT code, on an earlier build, in which this charge is stable for some Fermi levels. That leaves out states whose carrier spreads into the host's bands. Such a search misses a lower form in about 4% of cases. r²SCAN relaxed that start, and moved the light atom (C#1) by ±0.02 Å along three axes. The other force constants began as the perfect supercell's in r²SCAN, with guessed springs for new bonds. Those that a local mode needs were then calculated, by further moves along it, until at least 95% of it lay along calculated moves. That analysis is by our own code. To compare methods, the screened hybrid HSE06 and the GGAs PBEsol and RPBE were each set to relax the defect in that cell, and to move it there along the highest of those modes, up to three (only the highest of a degenerate set), allowing for a small change in their shape. All keep that one lattice. Each method's own would change its values. There is no dispersion term, spin–orbit coupling, temperature or zero-point expansion of the lattice.", "lab_check": "For modes of heavier atoms, r²SCAN passed a check against 45 measured lines in semiconductors, with none in an oxide. It found no mode for one. Its harmonic values of the rest were 2.0% off on average and 9% at worst, and its changes between defects in one host were 8% off, with the right sign in 269 of the 270 that were over 3%. HSE06 was about 2% off, and PBEsol and RPBE 3 to 4% too low. Over both H and heavier atoms, 45 isotope shifts were 4.6% off. Most of the measured lines were read in abstracts, reviews and tables, and no mode in a gap of the host's bands was among them.", "known_error": "In 95 defects in oxides, nitrides and other crystals with wide gaps, a cell of about twice this size changed local modes by 0.5% on average and 2.6% at most, but for one that relaxed otherwise. A 2×2×2 k-mesh changed those of about 120 defects by 0.2% on average and 3% at most. Harder PAW files at 950 eV changed 115 defects' modes by 0.5% on average and 7% at most. Moving every atom changed three defects' by at most 0.2%. A mode near a band's edge can count as local in one cell and not in another, and one can be missed if it's weakly localised, above all in a gap, or if it lies mostly on a displaced neighbour. Under 1,000 cm⁻¹ HSE06's values, which come from its forces, are now and then rough. ", "definitions": "A local mode here lies outside the perfect crystal's phonon bands (over 1% above their top, or in a gap and 2.5% clear of them), and has at least 30% of its kinetic energy on the light atoms and their neighbours. The defect's other atoms may have modes of their own, which are given apart, and only where they were calculated and lie over 2% above the bands. The point group is that of the atoms within about 3 Å of the defect, to 0.05 Å. Modes that it makes degenerate are given as one, at their mean, since the cell's shape and its k-points can split them, and can lower the point group too. Wavenumbers are harmonic unless they're called anharmonic, and are for each element's commonest isotope. Whether a mode shows in infrared absorption or Raman scattering isn't calculated. A light atom's force constants and own wavenumbers are with every other atom held, along its three principal axes, and aren't lines of a spectrum. Its quartiles are those of the wavenumbers among which its kinetic energy along that axis is shared once all atoms move. Inside the host's bands these are rough, since they rest mostly on the perfect crystal's force constants, and are no sharp lines. A small v is a vacancy.", "structure_in_r²SCAN": {"shape": "One C lies between the sites, with 3 O at 1.27 to 1.31 Å. One Zn lies 0.95 Å from a 4-fold site of Ga, with 3 O at 1.89 to 2.42 Å and 2 Ga at 2.44 to 2.59 Å. A 3-fold site of O is empty, 2.90 Å from the C and 1.07 Å from the Zn. Those two atoms are 2.52 Å apart. Of the host's other atoms, these have drawn apart: Ga–O from 1.94 to 2.55 Å and O–Ga from 2.08 to 2.91 Å.", "point_group": "C1", "atoms_Å": {"C#1": "0.000 0.000 0.000", "O#2": "0.828 -0.292 -0.915", "O#3": "0.191 -0.372 1.221", "O#4": "-1.084 0.707 -0.200", "Zn#5": "2.331 -0.069 0.963"}, "largest_force_left_eV/Å": 0.006}, "electrons_in_r²SCAN": {"net_spin_μB": 0, "least_gap_within_one_spin_at_the_k_point_eV": 2.97, "energies_of_other_net_spins_above_it_unrelaxed_eV": {"2 μB": 2.95}}, "top_of_the_host's_phonon_bands_in_r²SCAN": "809 cm⁻¹, from the force constants of a perfect cell of 170 sites. Those lack the long-range field of the longest longitudinal optical waves, which may lie higher, or in a gap. Without that field a gap among the optical bands can also close, and a mode in it then isn't listed.", "local_modes": [{"r²SCAN_wavenumber_cm⁻¹": 1497, "degeneracy": 1, "lies": "85% above the host's phonon bands", "motion": "It mainly stretches O#2–C#1.", "shares_of_its_kinetic_energy": {"C#1": 0.73, "O#2": 0.2, "O#3": 0.04}, "moves_for_a_longest_of_1": {"C#1": "-0.57 0.13 0.81", "O#2": "0.28 -0.10 -0.34", "O#3": "0.00 0.05 -0.21", "O#4": "0.10 -0.06 -0.04"}, "changes_of_bonds_with_those_moves": {"C#1–O#2": 1.44, "C#1–O#3": -0.85, "C#1–O#4": -0.53}, "isotopes_in_r²SCAN": [{"change": "¹³C in place of ¹²C at C#1", "wavenumber_cm⁻¹": 1454, "shift_cm⁻¹": -42.9}, {"change": "¹⁸O in place of ¹⁶O at O#2", "wavenumber_cm⁻¹": 1481, "shift_cm⁻¹": -16.1}], "by_method_cm⁻¹": {"r²SCAN": 1497, "HSE06": 1542, "PBEsol": 1476, "RPBE": 1464}, "methods'_range_as_%_of_their_mean": 5.2}, {"r²SCAN_wavenumber_cm⁻¹": 1368, "degeneracy": 1, "lies": "69% above the host's phonon bands", "shares_of_its_kinetic_energy": {"C#1": 0.72, "O#3": 0.14, "O#4": 0.11}, "moves_for_a_longest_of_1": {"C#1": "0.67 -0.49 0.56", "O#2": "-0.11 0.06 0.04", "O#3": "-0.10 0.13 -0.35", "O#4": "-0.26 0.18 -0.12"}, "changes_of_bonds_with_those_moves": {"C#1–O#2": -0.26, "C#1–O#3": -1.15, "C#1–O#4": 1.24}, "isotopes_in_r²SCAN": [{"change": "¹³C in place of ¹²C at C#1", "wavenumber_cm⁻¹": 1329, "shift_cm⁻¹": -38.5}], "by_method_cm⁻¹": {"r²SCAN": 1368, "HSE06": 1434, "PBEsol": 1355, "RPBE": 1321}, "methods'_range_as_%_of_their_mean": 8.3}, {"r²SCAN_wavenumber_cm⁻¹": 1067, "degeneracy": 1, "lies": "32% above the host's phonon bands", "motion": "It's mostly a motion of other atoms, with under a tenth of its kinetic energy on C#1.", "shares_of_its_kinetic_energy": {"O#4": 0.4, "O#3": 0.31, "O#2": 0.28}, "moves_for_a_longest_of_1": {"C#1": "0.16 -0.06 -0.03", "O#2": "0.52 -0.14 -0.63", "O#3": "0.15 -0.27 0.83", "O#4": "-0.81 0.50 -0.31"}, "changes_of_bonds_with_those_moves": {"C#1–O#2": 0.69, "C#1–O#3": 0.88, "C#1–O#4": 1.15}, "by_method_cm⁻¹": {"r²SCAN": 1067, "HSE06": 1105, "PBEsol": 1048, "RPBE": 1032}, "methods'_range_as_%_of_their_mean": 6.9}], "light_atoms_in_r²SCAN": [{"atom": "C#1", "neighbours_Å": {"O#2": 1.268, "O#3": 1.291, "O#4": 1.31}, "principal_axes": [{"axis": "-0.58 0.13 0.80", "force_constant_eV/Å²": 74.9, "own_wavenumber_cm⁻¹": 1303, "quartiles_cm⁻¹": [770, 1500, 1500]}, {"axis": "-0.67 0.48 -0.56", "force_constant_eV/Å²": 61.9, "own_wavenumber_cm⁻¹": 1184, "quartiles_cm⁻¹": [690, 1370, 1370]}, {"axis": "0.46 0.87 0.19", "force_constant_eV/Å²": 21.2, "own_wavenumber_cm⁻¹": 693, "quartiles_cm⁻¹": [670, 790, 790]}]}], "bonds_by_method_Å": {"mean from C#1 to O#2, O#3 and O#4": {"r²SCAN": 1.29, "HSE06": 1.282, "PBEsol": 1.295, "RPBE": 1.3}}, "host_crystal": {"primitive_cell_Å": ["0.0000 3.0398 0.0000", "-1.3888 0.0000 5.6410", "6.1283 -1.5199 0.0022"], "supercell_matrices": {"80 sites": [[-1, 1, -1], [2, 0, -1], [-3, -1, -1]]}}, "run_times": ["r²SCAN relaxation, force constants and local modes, in VASP, in the small cell (80 atoms): 5,356 s on 16 vCPUs (AMD EPYC).", "HSE06 relaxation and displacements, in VASP, in the small cell (80 atoms): 5,392 s on 32 vCPUs (Intel Xeon).", "PBEsol relaxation and displacements, in VASP, in the small cell (80 atoms): 625 s on 16 vCPUs (AMD EPYC).", "RPBE relaxation and displacements, in VASP, in the small cell (80 atoms): 921 s on 16 vCPUs (AMD EPYC).", "r²SCAN single point at another spin, in VASP, in the small cell (80 atoms): 164 s on 16 vCPUs (AMD EPYC)."]}